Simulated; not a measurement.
{"formula": "Gd(BF4)3", "space_group": "P6_3/m", "property": "magnetic ground state among collinear orders", "method": {"name": "r²SCAN", "program": "dft", "known_error": "On compounds whose moments are Gd's in our tests, it told rightly whether a magnet has a net moment or is an antiferromagnet in 74 of 88, and gave a net moment to 14 of the 68 antiferromagnets. Its competing phases and elements may have used any of our builds. Put on one zero, their energies agreed within 0.13 meV per atom in nine of ten, but about one magnetic run in fifty ended in another state."}, "notes": ["The moments are spins alone, and a site's is that within a sphere whose radius is about 0.4 of its atom's shortest bond.", "This is the lowest state found from five collinear starts.", "The gap of a halide in r²SCAN is typically 25 to 35% too narrow, by our tests."], "caution": "Some of these results are doubtful; see the notes after them.", "values": {"magnetic_order": "ferromagnetic", "kind_of_order_is_decided_in_this_method": false, "net_moment_μB_per_formula_unit": 7.0, "magnetisation_T": 0.42, "site_moments_μB": {"Gd": 6.89}}, "structure": {"cell": {"a": 8.941, "c": 5.665}, "sites": [["Gd", "2c", "1/3", "2/3", 0.25], ["B", "6h", 0.3835, 0.0921, 0.25], ["F", "6h", 0.0307, 0.4722, 0.25], ["F", "6h", 0.2126, 0.0182, 0.25], ["F", "12i", 0.2006, 0.7403, 0.5485]], "relaxed_in": "r²SCAN", "starting_structure": "a guess, made by putting other elements into another crystal's structure, and relaxing or resizing it with learned potentials"}, "ground_state": {"method": "r²SCAN", "program": "dft", "energy_above_hull_meV_per_atom": 0}, "notes_on_the_results": {"notes": ["The lowest orders that were compared lie within 1 meV per magnetic atom of each other, so in this method the crystal would order only below about 10 K, if at all, unless other pairs of spins couple more strongly.", "The magnetic order is undecided, since the lowest states are too close to rank with confidence. One of them has opposed spins and no net moment, and the values are for another."]}}